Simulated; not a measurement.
{"material": "amorphous As₃₅Ge₁₅Si₇Te₄₃", "family": "chalcogenide glasses", "design": {"Ge": 15, "As": 35, "Sb": 0, "Si": 7, "Ga": 0, "chalcogens": {"Te": 100}}, "nominal_atomic_percent": {"As": 35, "Ge": 15, "Si": 7, "Te": 43.0}, "method": "One small cell of this glass, which a learned potential quenched from the melt. r²SCAN-D3 in the DFT code relaxed the atoms without spin, in a cell whose volume the potential had set, and HSE06 was run on the result. A gap lies between a cell's highest filled and lowest empty levels at Γ. The gap without tail states leaves about four orbitals per hundred atoms out of each band. The formation energy is from the elements' crystals, with no correction. The quench is many orders of magnitude faster than any real melt's, and the glass has no hydrogen or pores, so a deposited film may be denser or lighter. This composition may crystallise or unmix when it is really melted. In tests r²SCAN-D3 lowered the potential's resting cells by 20 to 75 meV/atom, so the potential's structures are approximate.", "check_against_measurements": "None of these values has been checked against measurements.", "atoms_in_the_cell": {"As": 28, "Ge": 12, "Si": 6, "Te": 34}, "shows_crystalline_order": false, "formation_energy_ev_per_atom": 0.066, "r2scan_gap_ev": 0.781, "r2scan_gap_without_tail_states_ev": 1.183, "hse06_gap_ev": 1.049, "hse06_gap_without_tail_states_ev": 1.536, "relaxation": {"converged": true, "steps": 13, "energy_change_ev": -2.398, "largest_force_left_ev_per_angstrom": 0.033}, "structure_from_the_learned_potential": {"cubic_cell_side_angstrom": 13.602, "positions_angstrom": {"As": [[9.676, 5.704, 12.806], [3.503, 0.1, 6.458], [12.996, 2.191, 10.953], [7.788, 7.78, 2.099], [11.812, 5.87, 9.297], [12.02, 8.678, 5.91], [9.101, 5.818, 6.704], [8.926, 1.746, 3.181], [7.455, 2.709, 12.865], [11.118, 2.104, 0.087], [11.328, 12.558, 5.146], [10.128, 8.685, 4.348], [1.926, 0.666, 3.151], [10.603, 2.806, 11.312], [11.139, 12.691, 10.094], [7.186, 5.352, 2.321], [4.101, 2.456, 5.863], [5.532, 0.81, 2.352], [12.467, 10.957, 6.932], [4.774, 10.531, 8.099], [3.474, 0.603, 8.899], [6.308, 8.52, 0.187], [9.266, 13.097, 6.423], [3.679, 12.63, 2.167], [3.305, 4.145, 2.414], [3.894, 6.75, 7.92], [1.833, 3.422, 8.129], [11.874, 11.136, 1.597]], "Ge": [[9.539, 7.835, 0.369], [1.353, 8.102, 10.573], [10.359, 11.547, 8.04], [2.919, 11.392, 0.003], [10.32, 11.001, 3.512], [11.527, 6.305, 6.83], [3.888, 10.872, 4.036], [8.606, 8.215, 6.268], [10.904, 4.434, 0.906], [9.662, 1.041, 9.811], [0.174, 4.225, 9.804], [1.306, 5.039, 6.361]], "Si": [[5.712, 1.53, 8.752], [3.853, 2.087, 3.513], [3.76, 11.965, 9.74], [3.378, 4.831, 9.279], [7.573, 4.97, 0.014], [8.919, 1.566, 0.781]], "Te": [[3.894, 8.607, 2.612], [13.212, 5.581, 1.071], [2.01, 5.352, 11.418], [11.444, 1.033, 3.219], [9.062, 5.648, 9.297], [12.982, 0.542, 8.898], [6.607, 1.964, 6.401], [1.326, 11.141, 9.987], [0.387, 8.43, 4.173], [0.884, 3.171, 1.944], [0.763, 12.325, 12.471], [5.69, 6.25, 12.54], [12.645, 4.564, 5.264], [11.941, 8.591, 0.921], [8.729, 12.775, 13.584], [9.921, 1.868, 7.309], [8.008, 11.784, 2.569], [2.437, 8.83, 0.237], [7.236, 0.075, 10.151], [8.696, 9.628, 8.468], [3.234, 5.557, 4.683], [1.057, 0.594, 5.68], [6.169, 8.198, 5.359], [2.675, 10.478, 6.498], [9.532, 4.429, 3.228], [5.057, 2.125, 0.135], [0.375, 11.041, 3.237], [8.326, 9.32, 12.243], [1.313, 7.34, 7.774], [12.237, 8.117, 10.537], [6.379, 10.988, 5.066], [4.613, 8.452, 9.789], [5.576, 3.772, 9.986], [4.925, 11.788, 11.968]]}}, "structure_relaxed_by_dft": {"cubic_cell_side_angstrom": 13.602, "positions_angstrom": {"As": [[9.599, 5.812, 12.646], [3.681, 0.097, 6.342], [13.048, 2.008, 10.834], [7.894, 7.933, 2.083], [11.31, 5.499, 9.203], [12.078, 8.477, 5.705], [8.933, 5.842, 6.432], [8.91, 1.82, 3.071], [7.467, 2.783, 12.791], [11.14, 2.134, 13.572], [11.552, 12.362, 5.176], [10.135, 8.585, 4.25], [2.063, 0.622, 3.056], [10.654, 2.77, 11.116], [11.237, 12.499, 10.014], [7.33, 5.527, 2.325], [4.081, 2.498, 5.864], [5.529, 1.254, 2.222], [12.45, 10.634, 6.843], [4.872, 10.308, 8.478], [3.616, 0.475, 8.834], [6.161, 8.536, 0.348], [9.397, 12.966, 6.337], [4.095, 12.797, 2.509], [3.149, 4.351, 2.503], [3.913, 6.603, 8.064], [1.922, 3.123, 8.068], [11.76, 11.196, 1.564]], "Ge": [[9.507, 7.979, 0.179], [1.076, 7.727, 10.547], [10.41, 11.389, 7.957], [3.314, 11.986, 0.248], [10.275, 10.957, 3.546], [11.343, 6.254, 6.828], [3.56, 10.875, 4.404], [8.583, 8.272, 6.166], [10.934, 4.507, 0.645], [9.82, 0.908, 9.737], [0.082, 4.057, 9.549], [1.245, 4.894, 6.535]], "Si": [[5.804, 1.494, 8.703], [3.772, 2.237, 3.501], [3.929, 11.904, 10.006], [3.287, 4.63, 9.316], [7.59, 5.006, 0.024], [8.936, 1.607, 0.679]], "Te": [[3.506, 8.628, 2.564], [13.184, 5.713, 1.132], [1.804, 5.192, 11.367], [11.383, 1.133, 3.144], [8.547, 5.67, 8.996], [13.194, 0.26, 8.889], [6.663, 2.058, 6.363], [1.583, 11.287, 10.935], [0.869, 8.392, 3.966], [0.857, 3.274, 1.843], [1.415, 13.409, 12.731], [5.442, 6.179, 13.006], [12.575, 4.448, 5.417], [11.975, 8.864, 0.363], [8.839, 12.789, 0.078], [10.009, 1.739, 7.247], [7.887, 11.808, 2.652], [2.389, 9.51, 0.122], [7.403, 13.541, 9.861], [8.732, 9.478, 8.496], [2.994, 5.746, 4.755], [1.188, 0.305, 5.517], [6.061, 8.325, 5.519], [2.683, 10.417, 7.07], [9.625, 4.475, 3.068], [4.985, 2.288, 13.484], [0.219, 10.985, 3.241], [7.992, 9.414, 12.247], [1.299, 7.255, 7.827], [12.002, 7.688, 10.442], [6.201, 11.045, 5.208], [4.572, 8.16, 10.028], [5.469, 3.638, 10.089], [5.313, 12.121, 12.137]]}}, "run_times": ["a learned potential's quench at 0.5 K/ps in LAMMPS, 4 melts to a run, 4 runs (400 atoms): 4,292 to 7,811 s each on 4 vCPUs (AMD EPYC, Intel Xeon).", "a learned potential's quench of 6 small cells in LAMMPS (80 atoms): 217 s on 4 vCPUs (AMD EPYC).", "r²SCAN-D3 relaxation, 6 runs (79 to 81 atoms): 116 to 327 s each on 16 vCPUs (AMD EPYC, Intel Xeon).", "r²SCAN-D3 single point, 6 runs (79 to 81 atoms): 9 to 27 s each on 16 vCPUs (AMD EPYC, Intel Xeon).", "HSE06 single point, 6 runs (79 to 81 atoms): 25 to 77 s each on 16 vCPUs (AMD EPYC, Intel Xeon)."]}